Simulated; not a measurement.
{"formula": "AgBS4O14", "space_group": "P2_1/c", "property": "band gap", "method": {"name": "HSE06, without phonons or spin–orbit coupling, but for the values that name the coupling", "program": "dft", "known_error": "In our tests on crystals other than halides to which it gave 4 to 6 eV, HSE06 missed 14 measured band gaps by 0.4 eV on average, nearly always too narrow, and 28 edges of absorption by as much, either way."}, "notes": ["The change that spin–orbit coupling makes to the gap is from HSE06 made self-consistent with it.", "Coordinates of k are in the reciprocal axes of the conventional cell."], "structure": {"cell": {"a": 10.995, "b": 8.699, "c": 12.891, "beta": 109.35}, "sites": [["Ag", "4e", 0.2055, 0.2325, 0.0765], ["B", "4e", 0.2605, 0.7232, 0.3334], ["S", "4e", 0.0843, 0.6184, 0.677], ["S", "4e", 0.118, 0.5989, 0.9057], ["S", "4e", 0.305, 0.0789, 0.8548], ["S", "4e", 0.4467, 0.6211, 0.265], ["O", "4e", 0.0416, 0.1498, 0.8957], ["O", "4e", 0.0374, 0.7243, 0.9115], ["O", "4e", 0.0651, 0.5269, 0.7817], ["O", "4e", 0.1321, 0.0299, 0.4756], ["O", "4e", 0.1478, 0.7309, 0.23], ["O", "4e", 0.1711, 0.527, 0.6421], ["O", "4e", 0.2233, 0.1307, 0.7502], ["O", "4e", 0.252, 0.6552, 0.9088], ["O", "4e", 0.2567, 0.5742, 0.3857], ["O", "4e", 0.3392, 0.1781, 0.9474], ["O", "4e", 0.3704, 0.5846, 0.1557], ["O", "4e", 0.3835, 0.7462, 0.3148], ["O", "4e", 0.4202, 0.1552, 0.2076], ["O", "4e", 0.4433, 0.0259, 0.8446]], "relaxed_in": "r²SCAN", "starting_structure": "a guess, made by putting other elements into another crystal's structure, and relaxing or resizing it with learned potentials"}, "values": {"band_gap_eV": 5.93, "gap_type": "direct", "valence_top_at": "Γ", "conduction_bottom_at": "Γ", "least_direct_gap_eV": 5.93, "band_gap_with_spin_orbit_eV": 5.81, "least_direct_gap_with_spin_orbit_eV": 5.81}, "ground_state": {"method": "r²SCAN", "program": "dft", "energy_above_hull_meV_per_atom": 0, "band_gap_eV": 4.4, "magnetic_order": "none"}, "notes_on_the_results": {"notes": ["The valence bands are as high at the zone-boundary point k = (0.5, 0, 0), to within 0.01 eV."]}, "run_times": {"this_property": ["HSE06 single point with band energies (80 atoms, 6 k-points, bands at 6 k-points): 1.8 min on 32 vCPUs (Intel Xeon).", "r²SCAN+SOC single point with band energies (80 atoms, 9 k-points, with a search for the band edges over many further k-points): 2.2 min on 16 vCPUs (Intel Xeon).", "HSE06+SOC single point with band energies (80 atoms, 6 k-points, bands at 1 k-point): 11 min on 32 vCPUs (Intel Xeon).", "Together these used 7.5 vCPU-hours."]}}